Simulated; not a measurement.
{"formula": "Rb3Fe2H9", "space_group": "P6_3/mmc", "property": "Bader charges", "method": {"name": "r²SCAN, with Bader's analysis of the density", "program": "our DFT code", "known_error": "In our tests on over 100 crystals, our DFT code's and VASP's mean charges of an element differed by 0.01 e in the median, and by about 0.3 e at most, in perchlorates, where our DFT code's match a calculation with all the electrons."}, "notes": ["A Bader charge is not an oxidation state: in a salt it's usually smaller, and in an alloy it also counts how the atoms share the space.", "Our own script averages the atoms' charges, and gives any maximum of the density on a bond between two like atoms of a non-metal or metalloid to those atoms.", "The remaining notes are on the crystal's structure and ground state.", "r²SCAN can choose the wrong magnetic order, or give one to a crystal that really has none."], "caution": "The crystal's structure or ground state is in some doubt; see the notes after the results.", "structure": {"cell": {"a": 5.94, "c": 13.989}, "sites": [["Rb", "2b", 0, 0, 0.25], ["Rb", "4f", "1/3", "2/3", 0.0835], ["Fe", "4f", "1/3", "2/3", 0.6738], ["H", "6h", 0.5379, 0.0758, 0.25], ["H", "12k", 0.2123, 0.4246, 0.607]], "relaxed_in": "r²SCAN", "starting_structure": "a guess, made by putting other elements into another crystal's structure, and relaxing or resizing it with learned potentials"}, "values": {"mean_charges_e": {"Rb": 0.82, "Fe": 0.71, "H": -0.43}, "mean_basin_volumes_Å3": {"Rb": 28.7, "Fe": 11.4, "H": 10.9}}, "ground_state": {"method": "r²SCAN", "program": "our DFT code", "energy_above_hull_meV_per_atom": 0, "magnetic_order": "antiferromagnetic", "kind_of_order_is_decided_in_this_method": false}, "notes_on_the_results": {"notes": ["The basins leave out 3% of the cell, where the density is under 0.001 electrons per bohr³.", "The remaining notes are on the crystal's structure and ground state.", "The magnetic order is undecided, since the lowest states are too close to rank with confidence.", "In its magnetic order, a distortion shifts atoms by up to 0.06 Å, which is averaged out in the structure that is given.", "Without a U, the gap in r²SCAN of a compound with moments on an open d shell can be several times too narrow."]}, "run_times": {"this_property": ["Our DFT code, r²SCAN single point with Bader charges (56 atoms, 48 k-points, spin-polarised): 83 s on 16 vCPUs (AMD EPYC)."]}}